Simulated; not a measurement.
{"formula": "Ba3Pt2InO9", "space_group": "P6_3/mmc", "property": "band gap", "method": {"name": "HSE06, without phonons or spin–orbit coupling", "program": "dft", "known_error": "In our tests HSE06 and r²SCAN disagreed on which magnets are half-metals, as on Co₂MnSi and Co₂FeSi, and we have no test of one spin's gap against measurement."}, "notes": ["HSE06 exaggerates a metal's splitting of the spins, and can make a half-metal of one that really has no such gap, or no moments.", "The calculation keeps the crystal's symmetry, so it could miss a gap that needs orbitals or charges to order, or atoms to pair.", "Spin–orbit coupling, which is left out, can open a gap in a partly filled 4d or 5d shell.", "The remaining notes are on the crystal's structure and ground state.", "Without a U, r²SCAN can turn an insulating oxide or halide with moments into a metal.", "r²SCAN can give a metal moments that are too large, or that the real one lacks, and can choose the wrong order."], "caution": "The crystal's structure or ground state is in some doubt; see the notes after the results.", "structure": {"cell": {"a": 5.834, "c": 14.732}, "sites": [["Ba", "2b", 0, 0, 0.25], ["Ba", "4f", "1/3", "2/3", 0.0855], ["Pt", "4f", "1/3", "2/3", 0.6577], ["In", "2a", 0, 0, 0], ["O", "6h", 0.5176, 0.0352, 0.25], ["O", "12k", 0.1707, 0.3414, 0.5828]], "relaxed_in": "r²SCAN", "starting_structure": "a guess, made by putting other elements into another crystal's structure, and relaxing or resizing it with learned potentials"}, "values": {"band_gap_eV": 0.0, "gap_of_one_spin_eV": 3.02, "sizes_of_the_largest_moments_within_atomic_spheres_μB": {"Pt": 0.16}}, "ground_state": {"method": "r²SCAN", "program": "dft", "energy_above_hull_meV_per_atom": 2, "band_gap_eV": 0.0, "band_gap_with_spin_orbit_eV": 0.0, "magnetic_order": "ferromagnetic", "kind_of_order_is_decided_in_this_method": false}, "notes_on_the_results": {"notes": ["It is a half-metal in HSE06: the majority spin has a gap of 3.02 eV, with the Fermi level about 0.3 eV above the gap's lower edge.", "In r²SCAN it isn't a half-metal.", "The remaining notes are on the crystal's structure and ground state.", "The magnetic order is undecided, since the lowest states are too close to rank with confidence.", "The ground state's Fermi level lies about 0.3 eV below a gap of about 1.5 eV, with 2 holes between them for every 30 atoms."]}, "run_times": {"this_property": ["HSE06 single point with band energies (30 atoms, 50 k-points, bands at 10 k-points, spin-polarised): 2.0 min on 32 vCPUs (AMD EPYC).", "PBEsol+U single point (30 atoms, 9 k-points, spin-polarised): 17 s on 4 vCPUs (AMD EPYC).", "HSE06 single point (30 atoms, 50 k-points, spin-polarised): 59 s on 16 vCPUs (AMD EPYC).", "Together these used 81 vCPU-minutes."]}}